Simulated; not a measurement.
{"property": "how strain changes a hop's barrier", "host": "fluorite-type CaF2", "formula": "CaF2", "defect": "an interstitial Pt", "symbol": "Pt_i", "charges": [2], "method": "Plane-wave PAW DFT, as the runs below name it.", "no_result": "The saddle search stopped at step 5 on a point that it couldn't confirm as either a saddle or a minimum.", "run_times": ["r²SCAN relaxation and search for lower states of the perfect supercell, in the DFT code (120 atoms): 142 s on 8 vCPUs (AMD EPYC).", "r²SCAN relaxation and search for lower states, in the DFT code (121 atoms): 205 s on 8 vCPUs (AMD EPYC 9755).", "r²SCAN relaxations and searches for lower states under strain of the perfect supercell, in the DFT code, 5 runs (120 atoms): 189 to 493 s each on 8 vCPUs (AMD EPYC, Intel Xeon).", "r²SCAN relaxations and searches for lower states under strain, in the DFT code (121 atoms): 2,151 s on 8 vCPUs (AMD EPYC 9755).", "r²SCAN saddle search and search for lower states, in the DFT code, 2 runs: 349 to 383 s each on 8 vCPUs (AMD EPYC 9755)."]}